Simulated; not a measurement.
{"material": "P6₃/mmc YSF(10-10) on P4/nmm BiOI(001)", "family": "junctions of semiconductors and insulators", "design": {"substrate": "BiOI", "film": "YSF", "fit": 1}, "method": "One abrupt interface between two stoichiometric slabs in vacuum, at 0 K, with the film strained to the substrate. Indices are on the axes of each space group's standard setting. Each crystal was relaxed beforehand in r²SCAN+rVV10 in VASP. The learned potential PET-MAD ranked its faces and endings, and with D3 chose the arrangement, and but for magnetic metals and some other magnets set the film's thinning and inner displacements and each slab's far face, which DFT holds as they are. r²SCAN+rVV10 in our DFT code (PAW, 480 eV, dipole correction) relaxed up to 6 Å on each side of the interface, and the same atoms of each slab alone, for up to three pairs of endings. The values are those of the pair with the highest work of separation less the cost of its two cuts, which is the potential's less what the bare slabs gain in DFT. Band edges are those of the unstrained bulk crystals in HSE06, plus any spin–orbit shift, lined up by the atoms' potentials in each slab's middle, and followed to the interface along any field there. The spin–orbit shifts of BiOI are HSE06's own, on that build. They're how far the whole zone's edges move, against the mean potential, when the coupling is turned on. The spin–orbit shifts of YSF are from r²SCAN in VASP. For YSF, VASP's first run ended with a residual of over 0.02 in its density, so the shifts are a second's, which left the kinetic energy's density unmixed.", "check_against_measurements": {"summary": "The valence offsets were compared with published measurements on 103 pairs, whatever face was measured, and the conduction offsets on 40, many of them derived from measured gaps. They were 0.91 and 0.93 eV off (root mean square). Half of the valence offsets were within 0.38 eV, but 19 missed by over 1 eV, and the worst by 3.9 eV. Sorted afterwards, those with a face that is said to be made neutral by a partly filled plane, or with a warning of a field, did no better than predicting no change, and those with a gap of over 6 eV were about 1.2 eV off. The work and the dipole are unchecked. About a fifth of the library was added after this comparison: most of its magnets, ordered alloys and semimetals, every crystal of over 24 atoms, and those with Pr, Nd or a noble gas.", "properties": {"valence offset": {"bar": "missed, with a mean error in a change of 0.92 eV, against a bar of 0.35 and 1.76 for predicting no change", "least_change_taken_as_resolved": "0.95 eV"}, "conduction offset": {"bar": "missed, with a mean error in a change of 0.70 eV, against a bar of 0.35 and 1.42 for predicting no change", "least_change_taken_as_resolved": "0.95 eV"}}}, "warnings": ["Nothing tests how far the two crystals would react in time, or whether this interface could be grown. Other faces, endings or oxygen contents can give very different values."], "caution": "Some of these results are doubtful; see the notes after them.", "substrate": {"formula": "BiOI", "space_group": "P4/nmm", "lattice_lengths_A": [3.995, 3.995, 9.234], "face": "(001)", "cells_in_the_ending": 1, "outer_planes_before_relaxing": "I, Bi at 1.8 Å", "on_the_relaxed_bare_face": "each element's outermost atom lies at a depth of 0.0 Å for I, 1.9 Å for Bi and 3.1 Å for O", "hse06_gap_eV": 1.89, "r2scan_rvv10_gap_without_spin_orbit_coupling_eV": 1.91, "spin_orbit_coupling_included": true, "bare_ionisation_energy_eV": 6.88, "bare_electron_affinity_eV": 4.99}, "film": {"formula": "YSF", "space_group": "P6_3/mmc", "lattice_lengths_A": [4.027, 4.027, 16.708], "face": "(10-10)", "cells_in_the_ending": 1, "outer_planes_before_relaxing": "F, YS₂ at 1.2 Å, Y₂F₂ at 2.3 Å", "on_the_relaxed_bare_face": "each element's outermost atom lies at a depth of 0.0 Å for F, 0.5 Å for S and 0.9 Å for Y", "note": "The lattice lengths are the unstrained crystal's, and the bare levels the strained film's.", "hse06_gap_eV": 3.53, "r2scan_rvv10_gap_without_spin_orbit_coupling_eV": 2.94, "spin_orbit_coupling_included": true, "bare_ionisation_energy_eV": 6.98, "bare_electron_affinity_eV": 3.45}, "fit": "1 cell of YSF(10-10) on 4 of BiOI(001), with [1-210] along [100], in 63.8 Å² and 120 atoms; the film is strained by −0.8% and −4.4% in the plane and +1.9% along its normal", "values": {"valence_offset_eV": -0.25, "conduction_offset_eV": 1.39, "work_of_separation_J_per_m2": 0.17, "shortest_distance_across_A": 3.22, "interface_dipole_eV": -0.15, "alignment": "straddling (type I), with the lower conduction edge in BiOI and the higher valence edge in BiOI"}, "standard_errors": {}, "definitions": {"valence_offset_eV": "The film's valence edge less the substrate's.", "conduction_offset_eV": "The film's conduction edge less the substrate's.", "work_of_separation_J_per_m2": "The energy to part the interface into two relaxed slabs, with the film still strained.", "shortest_distance_across_A": "The shortest distance between an atom of the substrate and one of the film.", "interface_dipole_eV": "How far joining raises the film's levels against the substrate's, from where a common vacuum level puts them."}, "search": ["the learned potential PET-MAD, with D3's dispersion, relaxed 32 placings, and has a work of separation of 0.15 J/m² for this one", "BiOI ends, before relaxing and in one cell of its face, in I, Bi at 1.8 Å", "YSF ends, before relaxing and in one cell of its face, in F, YS₂ at 1.2 Å, Y₂F₂ at 2.3 Å"], "other_endings": [], "bonding": "shortest distance across 3.22 Å (F–I, the film's atom first); contacts within 1.17 times their covalent radii and 0.7 Å of both atoms' shortest: none", "structure": {"cell_A": [[3.995, 0.0, 0.0], [0.0, 15.979, 0.0], [0.0, 0.0, 53.76]], "symbols": "I Bi O O Bi I I Bi O O Bi I I Bi O O Bi I I Bi O O Bi I I Bi O O Bi I I Bi O O Bi I I Bi O O Bi I I Bi O O Bi I F Y S S Y Y F F Y S S F Y S S F Y Y F F Y S S F Y S S F Y Y F F Y S S F Y S S F Y Y F F Y S S F Y S S F Y Y F F Y S S F Y S S F Y Y F F Y S S F", "substrate_atoms": 48, "positions_from_the_learned_potential_A": [[2.0, 0.0, 7.04], [3.99, 1.99, 8.9], [3.99, 15.98, 10.12], [2.0, 2.0, 10.11], [2.0, 0.0, 11.33], [0.0, 2.0, 13.18], [2.0, 0.0, 16.28], [0.0, 2.0, 18.12], [0.0, 0.02, 19.34], [2.0, 2.02, 19.35], [2.0, 0.01, 20.56], [3.99, 1.98, 22.47], [2.0, 4.0, 7.04], [3.99, 5.99, 8.9], [3.99, 3.99, 10.12], [2.0, 5.99, 10.11], [2.0, 3.99, 11.33], [0.0, 5.99, 13.18], [2.0, 3.99, 16.28], [0.0, 5.99, 18.12], [3.99, 4.0, 19.37], [2.0, 5.98, 19.35], [2.0, 3.99, 20.58], [3.98, 6.01, 22.51], [2.0, 7.99, 7.04], [3.99, 9.98, 8.9], [3.99, 7.99, 10.12], [2.0, 9.99, 10.11], [2.0, 7.99, 11.33], [0.0, 9.99, 13.18], [2.0, 7.99, 16.28], [0.0, 9.99, 18.12], [3.99, 7.97, 19.34], [2.0, 9.97, 19.33], [2.0, 7.99, 20.56], [3.99, 9.98, 22.35], [2.0, 11.99, 7.04], [3.99, 13.98, 8.9], [3.99, 11.98, 10.12], [2.0, 13.98, 10.11], [2.0, 11.98, 11.33], [0.0, 13.98, 13.18], [2.0, 11.98, 16.28], [0.0, 13.98, 18.12], [3.99, 11.98, 19.32], [2.0, 13.99, 19.33], [2.01, 11.98, 20.54], [0.0, 13.98, 22.31], [1.93, 4.74, 46.72], [3.92, 4.52, 45.81], [3.92, 7.3, 45.97], [3.92, 1.88, 46.25], [1.93, 8.44, 44.69], [1.92, 1.22, 44.65], [1.92, 12.58, 44.54], [1.92, 3.62, 44.46], [3.91, 12.73, 43.39], [3.92, 10.0, 43.58], [3.92, 15.43, 43.69], [3.92, 4.9, 43.62], [1.92, 4.56, 42.28], [1.92, 7.23, 42.34], [1.92, 1.96, 42.06], [1.92, 13.08, 42.18], [3.92, 8.63, 41.19], [3.92, 0.47, 41.16], [3.92, 12.18, 41.17], [3.92, 4.57, 41.21], [1.92, 12.52, 39.95], [1.92, 9.87, 39.93], [1.92, 15.17, 39.93], [1.92, 4.53, 39.94], [3.92, 4.53, 38.76], [3.92, 7.18, 38.78], [3.92, 1.88, 38.78], [3.92, 12.52, 38.77], [1.92, 8.52, 37.57], [1.92, 0.53, 37.58], [1.92, 12.51, 37.57], [1.92, 4.53, 37.58], [3.92, 12.52, 36.39], [3.92, 9.87, 36.37], [3.92, 15.17, 36.37], [3.92, 4.53, 36.39], [1.92, 4.53, 35.21], [1.92, 7.18, 35.22], [1.92, 1.88, 35.23], [1.92, 12.52, 35.22], [3.92, 8.52, 34.02], [3.92, 0.53, 34.02], [3.92, 12.51, 34.02], [3.92, 4.53, 34.03], [1.92, 12.52, 32.84], [1.92, 9.87, 32.82], [1.92, 15.17, 32.82], [1.92, 4.53, 32.83], [3.92, 4.53, 31.65], [3.92, 7.18, 31.67], [3.92, 1.88, 31.67], [3.92, 12.52, 31.66], [1.92, 8.42, 30.4], [1.92, 0.6, 30.44], [1.92, 12.43, 30.41], [1.92, 4.85, 30.43], [3.92, 12.47, 29.34], [3.92, 9.8, 29.2], [3.92, 15.08, 29.54], [3.92, 3.95, 29.43], [1.92, 4.31, 28.21], [1.92, 7.02, 28.02], [1.93, 1.61, 27.9], [1.94, 12.15, 28.01], [3.91, 8.52, 26.85], [3.93, 15.83, 26.94], [3.95, 13.42, 27.16], [3.92, 4.45, 27.07], [1.87, 12.51, 25.83], [1.91, 9.75, 25.68], [1.94, 15.15, 25.37], [3.87, 12.21, 24.98]], "relaxed_positions_A": [[2.0, 0.0, 7.04], [3.99, 1.99, 8.9], [3.99, 15.98, 10.12], [2.0, 2.0, 10.11], [2.0, 0.0, 11.33], [0.0, 2.0, 13.18], [2.0, 0.0, 16.28], [0.0, 2.0, 18.12], [-0.0, 0.02, 19.34], [2.0, 2.02, 19.34], [2.0, 0.01, 20.55], [3.99, 1.99, 22.45], [2.0, 4.0, 7.04], [3.99, 5.99, 8.9], [3.99, 3.99, 10.12], [2.0, 5.99, 10.11], [2.0, 3.99, 11.33], [0.0, 5.99, 13.18], [2.0, 3.99, 16.28], [0.0, 5.99, 18.12], [3.99, 4.0, 19.36], [2.0, 5.98, 19.35], [2.0, 3.99, 20.57], [3.99, 6.02, 22.48], [2.0, 7.99, 7.04], [3.99, 9.98, 8.9], [3.99, 7.99, 10.12], [2.0, 9.99, 10.11], [2.0, 7.99, 11.33], [0.0, 9.99, 13.18], [2.0, 7.99, 16.28], [0.0, 9.99, 18.12], [3.99, 7.98, 19.34], [2.0, 9.97, 19.32], [2.0, 7.99, 20.56], [3.99, 10.0, 22.35], [2.0, 11.99, 7.04], [3.99, 13.98, 8.9], [3.99, 11.98, 10.12], [2.0, 13.98, 10.11], [2.0, 11.98, 11.33], [0.0, 13.98, 13.18], [2.0, 11.98, 16.28], [0.0, 13.98, 18.12], [3.99, 11.98, 19.31], [2.0, 13.99, 19.32], [2.0, 11.98, 20.53], [0.0, 13.98, 22.3], [1.93, 4.73, 46.73], [3.92, 4.51, 45.81], [3.93, 7.29, 45.97], [3.92, 1.87, 46.25], [1.93, 8.43, 44.7], [1.92, 1.21, 44.66], [1.92, 12.57, 44.55], [1.92, 3.61, 44.46], [3.92, 12.72, 43.4], [3.92, 9.99, 43.59], [3.92, 15.41, 43.7], [3.92, 4.89, 43.62], [1.92, 4.55, 42.29], [1.92, 7.22, 42.35], [1.92, 1.95, 42.06], [1.92, 13.07, 42.18], [3.92, 8.62, 41.19], [3.92, 0.45, 41.17], [3.92, 12.17, 41.18], [3.92, 4.56, 41.22], [1.92, 12.51, 39.96], [1.92, 9.86, 39.93], [1.92, 15.15, 39.93], [1.92, 4.52, 39.95], [3.92, 4.52, 38.77], [3.92, 7.17, 38.79], [3.92, 1.87, 38.79], [3.92, 12.51, 38.78], [1.92, 8.51, 37.58], [1.92, 0.52, 37.58], [1.92, 12.5, 37.58], [1.92, 4.52, 37.59], [3.92, 12.51, 36.4], [3.92, 9.86, 36.38], [3.92, 15.15, 36.38], [3.92, 4.52, 36.39], [1.92, 4.52, 35.22], [1.92, 7.17, 35.23], [1.92, 1.87, 35.23], [1.92, 12.51, 35.22], [3.92, 8.51, 34.03], [3.92, 0.52, 34.03], [3.92, 12.5, 34.03], [3.92, 4.52, 34.04], [1.92, 12.51, 32.85], [1.92, 9.86, 32.83], [1.92, 15.15, 32.83], [1.92, 4.52, 32.84], [3.92, 4.52, 31.66], [3.92, 7.17, 31.68], [3.92, 1.87, 31.68], [3.92, 12.51, 31.67], [1.92, 8.41, 30.41], [1.92, 0.59, 30.44], [1.92, 12.43, 30.42], [1.92, 4.83, 30.44], [3.92, 12.46, 29.36], [3.92, 9.8, 29.23], [3.92, 15.07, 29.56], [3.92, 3.96, 29.44], [1.92, 4.3, 28.22], [1.92, 7.01, 28.04], [1.93, 1.6, 27.92], [1.94, 12.16, 28.04], [3.91, 8.52, 26.89], [3.93, 15.81, 26.96], [3.94, 13.41, 27.18], [3.92, 4.46, 27.08], [1.88, 12.5, 25.87], [1.91, 9.75, 25.7], [1.93, 15.14, 25.37], [3.88, 12.22, 24.99]], "largest_force_eV_per_A": 0.025}, "notes_on_the_results": {"warnings": ["The comparison with measurements had no search of the whole zone, and took every spin–orbit shift from r²SCAN, so it doesn't test how the edges of BiOI are found here."]}, "run_times": ["structure search with the learned potential PET-MAD and D3 (120 atoms): 267 s on 16 vCPUs (AMD EPYC).", "r²SCAN+rVV10 potentials and edges of a bulk crystal in our DFT code, 2 runs (6 to 12 atoms): 7 s each on 16 vCPUs (AMD EPYC).", "HSE06 band edges of a bulk crystal in our DFT code, 2 runs (6 to 12 atoms): 9 s each on 16 vCPUs (AMD EPYC, Intel Xeon).", "r²SCAN+rVV10 relaxation of a slab in our DFT code, 3 runs (48 to 120 atoms): 43 to 266 s each on 16 vCPUs (Intel Xeon).", "r²SCAN+rVV10 single point of a slab in our DFT code, 3 runs (48 to 120 atoms): 30 to 161 s each on 16 vCPUs (Intel Xeon).", "HSE06 band edges of BiOI, at listed points and over the zone, in our DFT code (6 atoms): 17 s on 16 vCPUs (Intel Xeon).", "HSE06 band edges of BiOI over the zone, without and with spin–orbit coupling, each started from r²SCAN, in our DFT code (6 atoms): 41 s on 16 vCPUs (Intel Xeon).", "HSE06 band edges of YSF, at listed points and over the zone, in our DFT code (12 atoms): 10 s on 16 vCPUs (AMD EPYC)."]}